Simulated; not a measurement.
{"material": "P4₂/mnm MnF₂(110) on P6₃/mmc InGaO₃(10-12)", "family": "junctions of semiconductors and insulators", "design": {"substrate": "InGaO3", "film": "MnF2", "fit": 1}, "method": "One abrupt interface between two stoichiometric slabs in vacuum, at 0 K, with the film strained to the substrate. Indices are on the axes of each space group's standard setting. Each crystal was relaxed beforehand in r²SCAN+rVV10 in VASP. The learned potential PET-MAD ranked its faces and endings, and with D3 chose the arrangement, and but for magnetic metals and some other magnets set the film's thinning and inner displacements and each slab's far face, which DFT holds as they are. r²SCAN+rVV10 in our DFT code (PAW, 480 eV, dipole correction) relaxed up to 6 Å on each side of the interface, and the same atoms of each slab alone, for up to three pairs of endings. The values are those of the pair with the highest work of separation less the cost of its two cuts, which is the potential's less what the bare slabs gain in DFT. Band edges are those of the unstrained bulk crystals in HSE06, plus any spin–orbit shift from r²SCAN in VASP, lined up by the atoms' potentials in each slab's middle, and followed to the interface along any field there.", "check_against_measurements": {"summary": "The valence offsets were compared with published measurements on 103 pairs, whatever face was measured, and the conduction offsets on 40, many of them derived from measured gaps. They were 0.91 and 0.93 eV off (root mean square). Half of the valence offsets were within 0.38 eV, but 19 missed by over 1 eV, and the worst by 3.9 eV. Sorted afterwards, those with a face that is said to be made neutral by a partly filled plane, or with a warning of a field, did no better than predicting no change, and those with a gap of over 6 eV were about 1.2 eV off. The work and the dipole are unchecked. About a fifth of the library was added after this comparison: most of its magnets, ordered alloys and semimetals, every crystal of over 24 atoms, and those with Pr, Nd or a noble gas.", "properties": {"valence offset": {"bar": "missed, with a mean error in a change of 0.92 eV, against a bar of 0.35 and 1.76 for predicting no change", "least_change_taken_as_resolved": "0.95 eV"}, "conduction offset": {"bar": "missed, with a mean error in a change of 0.70 eV, against a bar of 0.35 and 1.42 for predicting no change", "least_change_taken_as_resolved": "0.95 eV"}}}, "warnings": ["HSE06 can miss a magnet's gap by over 1 eV. It makes those of iron(III)'s and chromium(III)'s oxides too wide, and those of manganese(II)'s compounds too narrow.", "Nothing tests how far the two crystals would react in time, or whether this interface could be grown. Other faces, endings or oxygen contents can give very different values."], "caution": "Some of these results are doubtful; see the notes after them.", "substrate": {"formula": "InGaO3", "space_group": "P6_3/mmc", "lattice_lengths_A": [3.322, 3.322, 12.027], "face": "(10-12)", "cells_in_the_ending": 1, "outer_planes_before_relaxing": "O₂, GaO at 0.9 Å, In₂ at 1.3 Å, GaO at 1.7 Å (the cut goes through a plane of O₄, and leaves it partly filled, with O₂)", "on_the_relaxed_bare_face": "each element's outermost atom lies at a depth of 0.0 Å for O, 0.9 Å for Ga and 1.0 Å for In", "hse06_gap_eV": 3.3, "r2scan_rvv10_gap_without_spin_orbit_coupling_eV": 2.19, "spin_orbit_coupling_included": true, "bare_ionisation_energy_eV": 9.21, "bare_electron_affinity_eV": 5.92}, "film": {"formula": "MnF2", "space_group": "P4_2/mnm", "lattice_lengths_A": [4.835, 4.835, 3.29], "face": "(110)", "cells_in_the_ending": 1, "outer_planes_before_relaxing": "F, Mn₂F₂ at 1.3 Å, F at 2.7 Å", "on_the_relaxed_bare_face": "each element's outermost atom lies at a depth of 0.0 Å for F and 1.2 Å for Mn", "space_group_note": "The group is that without the spins. The cell was relaxed in a magnetic order of lower symmetry.", "note": "The lattice lengths are the unstrained crystal's, and the bare levels the strained film's.", "hse06_gap_eV": 4.82, "r2scan_rvv10_gap_without_spin_orbit_coupling_eV": 2.88, "spin_orbit_coupling_included": false, "bare_ionisation_energy_eV": 7.65, "bare_electron_affinity_eV": 2.83}, "fit": "2 cells of MnF₂(110) on 1 of InGaO₃(10-12), with [001] along [1-210], in 44.3 Å² and 142 atoms; the film is strained by +1.0% and −2.5% in the plane and +0.9% along its normal", "values": {"valence_offset_eV": 1.22, "conduction_offset_eV": 2.74, "work_of_separation_J_per_m2": 1.47, "shortest_distance_across_A": 2.11, "interface_dipole_eV": -0.34, "alignment": "staggered (type II), with the lower conduction edge in InGaO₃ and the higher valence edge in MnF₂"}, "standard_errors": {}, "definitions": {"valence_offset_eV": "The film's valence edge less the substrate's.", "conduction_offset_eV": "The film's conduction edge less the substrate's.", "work_of_separation_J_per_m2": "The energy to part the interface into two relaxed slabs, with the film still strained.", "shortest_distance_across_A": "The shortest distance between an atom of the substrate and one of the film.", "interface_dipole_eV": "How far joining raises the film's levels against the substrate's, from where a common vacuum level puts them."}, "search": ["the learned potential PET-MAD, with D3's dispersion, relaxed 32 placings, and has a work of separation of 1.42 J/m² for this one", "InGaO₃ ends, before relaxing and in one cell of its face, in O₂, GaO at 0.9 Å, In₂ at 1.3 Å, GaO at 1.7 Å (the cut goes through a plane of O₄, and leaves it partly filled, with O₂)", "MnF₂ ends, before relaxing and in one cell of its face, in F, Mn₂F₂ at 1.3 Å, F at 2.7 Å", "the potential has no spin, and was given Zn in place of Mn", "in the search, magnetic MnF₂ kept its bulk's structure throughout"], "other_endings": [], "bonding": "shortest distance across 2.11 Å (Mn–O, the film's atom first); contacts within 1.17 times their covalent radii and 0.7 Å of both atoms' shortest: Mn–O 4.5 per nm² at 2.11–2.15 Å, F–In 4.5 per nm² at 2.15–2.16 Å", "magnetism": ["bulk MnF₂ is antiferromagnetic, with 4.6 µB on Mn, which came lowest from 7 collinear starts in VASP's r²SCAN before it was relaxed, by 15 meV for each magnetic atom; longer and non-collinear orders weren't tried, and the real crystal's may differ", "in our DFT code's spheres, which differ from VASP's, its magnetic atoms nearest the interface have 4.0 to 4.2 µB on Mn, against 4.1 µB on Mn at the bare face; inside the slab they have 4.1 to 4.2 µB on Mn", "MnF₂'s cells are counted as magnetic ones, and its slab's moments needn't cancel", "with spins started as in the bulk, the joined cell has 0.0 µB, and its parts 0.0"], "moments_of_the_structures_atoms_bohr_magnetons": [0.0, 0.0, 0.0, 0.0, 0.0, 0.0, 0.0, 0.0, 0.0, 0.0, 0.0, 0.0, 0.0, 0.0, 0.0, 0.0, 0.0, 0.0, 0.0, 0.0, 0.0, 0.0, 0.0, 0.0, 0.0, 0.0, 0.0, 0.0, 0.0, 0.0, 0.0, 0.0, 0.0, 0.0, 0.0, 0.0, 0.0, 0.0, 0.0, 0.0, 0.0, 0.0, 0.0, 0.0, 0.0, 0.0, 0.0, 0.0, 0.0, 0.0, 0.0, 0.0, 0.0, 0.0, 0.0, -0.0, 0.0, 0.0, -0.0, -0.0, 0.0, 0.0, 0.0, 0.0, 0.0, -0.0, -0.0, 0.0, 0.03, 0.02, -0.08, 4.19, -4.13, 0.02, 0.02, -0.02, -0.02, 4.21, -4.14, 0.02, 0.02, -0.03, -0.03, 4.21, -4.14, 0.02, 0.02, -0.03, -0.03, 4.22, -4.14, 0.02, 0.02, -0.03, -0.02, 4.19, -4.14, 0.03, 0.02, -0.04, -0.03, 4.23, -4.18, 0.04, 0.02, -0.05, -0.08, 4.19, -4.13, 0.02, 0.02, -0.02, -0.02, 4.21, -4.14, 0.02, 0.02, -0.03, -0.03, 4.22, -4.14, 0.02, 0.02, -0.03, -0.03, 4.22, -4.14, 0.02, 0.02, -0.02, -0.03, 4.12, -4.15, 0.03, 0.03, -0.03, -0.05, 4.18, -4.04, 0.01, 0.01, -0.04], "structure": {"cell_A": [[3.322, 0.0, 0.0], [0.0, 13.332, 0.0], [0.0, 0.0, 51.84]], "symbols": "O O Ga O In In O Ga O O O O Ga O In In O Ga O O O O Ga O In In O Ga O O O O Ga O In In O Ga O O O O Ga O In In O Ga O O O O Ga O In In O Ga O O O O Ga O In In O Ga O O F Mn Mn F F F F Mn Mn F F F F Mn Mn F F F F Mn Mn F F F F Mn Mn F F F F Mn Mn F F F F Mn Mn F F F F Mn Mn F F F F Mn Mn F F F F Mn Mn F F F F Mn Mn F F F F Mn Mn F F F", "substrate_atoms": 70, "positions_from_the_learned_potential_A": [[1.64, 6.36, 6.57], [1.66, 2.35, 6.86], [0.0, 2.12, 7.52], [3.32, 10.96, 7.34], [3.31, 5.93, 7.62], [1.66, 12.19, 8.0], [3.32, 0.28, 8.17], [0.0, 9.48, 8.46], [3.32, 7.76, 9.04], [0.0, 3.12, 9.16], [1.66, 10.02, 9.22], [1.67, 5.36, 9.14], [1.66, 3.62, 9.96], [1.66, 12.45, 10.15], [1.66, 7.05, 10.41], [0.0, 0.51, 10.44], [1.66, 1.82, 10.85], [1.66, 10.68, 11.0], [1.66, 8.87, 11.69], [1.66, 4.42, 11.74], [0.0, 11.05, 11.79], [3.32, 6.61, 11.73], [3.32, 4.83, 12.6], [0.0, 0.34, 12.62], [0.0, 8.37, 13.04], [1.66, 1.7, 13.04], [3.32, 3.06, 13.45], [0.0, 11.91, 13.47], [0.0, 10.14, 14.31], [0.0, 5.65, 14.33], [1.66, 12.32, 14.33], [1.66, 7.83, 14.35], [1.66, 6.07, 15.2], [1.66, 1.58, 15.22], [1.66, 9.61, 15.63], [0.0, 2.94, 15.63], [1.66, 4.3, 16.04], [1.66, 13.15, 16.06], [1.66, 11.38, 16.91], [1.66, 6.9, 16.93], [0.0, 0.23, 16.93], [3.32, 9.07, 16.95], [3.32, 7.31, 17.79], [0.0, 2.82, 17.81], [0.0, 10.85, 18.23], [1.66, 4.18, 18.23], [3.32, 5.55, 18.64], [0.0, 1.06, 18.66], [3.29, 12.65, 19.43], [0.05, 8.18, 19.45], [1.65, 1.41, 19.65], [1.65, 10.36, 19.49], [1.72, 8.58, 20.28], [1.68, 4.01, 20.46], [1.61, 12.22, 20.72], [0.03, 5.4, 20.84], [1.7, 6.76, 21.09], [1.66, 2.23, 21.44], [1.56, 0.41, 22.33], [1.89, 9.26, 21.99], [0.0, 2.71, 22.29], [3.26, 11.45, 21.84], [0.36, 9.9, 22.87], [0.08, 5.56, 23.04], [2.9, 12.65, 23.57], [1.82, 7.16, 23.22], [0.16, 8.33, 23.81], [0.06, 3.87, 23.82], [1.73, 3.6, 24.65], [1.14, 11.26, 24.13], [1.79, 10.26, 45.27], [1.79, 6.93, 43.92], [0.13, 10.26, 43.92], [0.13, 8.24, 43.92], [0.13, 5.62, 43.92], [1.79, 10.26, 42.56], [1.79, 6.93, 41.82], [1.79, 10.26, 40.47], [0.13, 6.93, 40.47], [0.13, 4.9, 40.47], [0.13, 8.96, 40.47], [1.79, 6.93, 39.12], [1.79, 10.26, 38.37], [1.79, 6.93, 37.02], [0.13, 10.26, 37.02], [0.13, 8.24, 37.02], [0.13, 5.62, 37.02], [1.79, 10.26, 35.67], [1.79, 6.93, 34.92], [1.79, 10.26, 33.57], [0.13, 6.93, 33.57], [0.13, 4.9, 33.57], [0.13, 8.96, 33.57], [1.79, 6.93, 32.22], [1.79, 10.26, 31.47], [1.79, 6.93, 30.12], [0.13, 10.26, 30.12], [0.13, 8.24, 30.12], [0.13, 5.62, 30.12], [1.79, 10.26, 28.77], [1.79, 6.93, 28.03], [1.79, 10.26, 26.67], [0.13, 6.93, 26.67], [0.13, 4.9, 26.67], [0.13, 8.96, 26.67], [1.79, 6.93, 25.32], [1.79, 3.6, 45.27], [1.79, 0.26, 43.92], [0.13, 3.6, 43.92], [0.13, 1.57, 43.92], [0.13, 12.29, 43.92], [1.79, 3.6, 42.56], [1.79, 0.26, 41.82], [1.79, 3.6, 40.47], [0.13, 0.26, 40.47], [0.13, 11.57, 40.47], [0.13, 2.29, 40.47], [1.79, 0.26, 39.12], [1.79, 3.6, 38.37], [1.79, 0.26, 37.02], [0.13, 3.6, 37.02], [0.13, 1.57, 37.02], [0.13, 12.29, 37.02], [1.79, 3.6, 35.67], [1.79, 0.26, 34.92], [1.79, 3.6, 33.57], [0.13, 0.26, 33.57], [0.13, 11.57, 33.57], [0.13, 2.29, 33.57], [1.79, 0.26, 32.22], [1.79, 3.6, 31.47], [1.79, 0.26, 30.12], [0.13, 3.6, 30.12], [0.13, 1.57, 30.12], [0.13, 12.29, 30.12], [1.79, 3.6, 28.77], [1.79, 0.26, 28.03], [1.79, 3.6, 26.67], [0.13, 0.26, 26.67], [0.13, 11.57, 26.67], [0.13, 2.29, 26.67], [1.79, 0.26, 25.32]], "relaxed_positions_A": [[1.64, 6.36, 6.57], [1.66, 2.35, 6.86], [0.0, 2.12, 7.52], [3.32, 10.96, 7.34], [3.31, 5.93, 7.62], [1.66, 12.19, 8.0], [3.32, 0.28, 8.17], [0.0, 9.48, 8.46], [3.32, 7.76, 9.04], [0.0, 3.12, 9.16], [1.66, 10.02, 9.22], [1.67, 5.36, 9.14], [1.66, 3.62, 9.96], [1.66, 12.45, 10.15], [1.66, 7.05, 10.41], [0.0, 0.51, 10.44], [1.66, 1.82, 10.85], [1.66, 10.68, 11.0], [1.66, 8.87, 11.69], [1.66, 4.42, 11.74], [0.0, 11.05, 11.79], [3.32, 6.61, 11.73], [3.32, 4.83, 12.6], [0.0, 0.34, 12.62], [0.0, 8.37, 13.04], [1.66, 1.7, 13.04], [3.32, 3.06, 13.45], [0.0, 11.91, 13.47], [0.0, 10.14, 14.31], [0.0, 5.65, 14.33], [1.66, 12.32, 14.33], [1.66, 7.83, 14.35], [1.66, 6.07, 15.2], [1.66, 1.58, 15.22], [1.66, 9.61, 15.63], [0.0, 2.94, 15.63], [1.66, 4.3, 16.04], [1.66, 13.15, 16.06], [1.66, 11.38, 16.91], [1.66, 6.9, 16.93], [0.0, 0.23, 16.93], [3.32, 9.07, 16.95], [3.32, 7.31, 17.79], [0.0, 2.82, 17.81], [0.0, 10.85, 18.23], [1.66, 4.18, 18.23], [3.32, 5.55, 18.64], [0.0, 1.06, 18.66], [3.34, 12.65, 19.45], [0.05, 8.16, 19.49], [1.67, 1.42, 19.62], [1.67, 10.33, 19.51], [1.72, 8.58, 20.35], [1.69, 4.02, 20.46], [1.68, 12.13, 20.75], [0.04, 5.44, 20.81], [1.7, 6.78, 21.14], [1.7, 2.24, 21.35], [1.73, 0.38, 22.31], [1.84, 9.26, 22.1], [0.04, 2.61, 22.21], [3.33, 11.44, 21.91], [0.25, 9.85, 23.01], [0.07, 5.5, 23.0], [3.45, 12.88, 23.48], [1.78, 7.05, 23.3], [0.13, 8.19, 23.92], [0.06, 3.79, 23.7], [1.72, 3.52, 24.5], [0.91, 11.07, 24.33], [1.73, 10.3, 45.14], [1.73, 6.96, 43.78], [0.07, 10.3, 43.78], [0.07, 8.27, 43.78], [0.07, 5.66, 43.78], [1.73, 10.3, 42.43], [1.73, 6.96, 41.69], [1.73, 10.3, 40.33], [0.07, 6.96, 40.33], [0.07, 4.94, 40.33], [0.07, 8.99, 40.33], [1.73, 6.96, 38.98], [1.73, 10.3, 38.24], [1.73, 6.96, 36.89], [0.07, 10.3, 36.89], [0.07, 8.27, 36.89], [0.07, 5.66, 36.89], [1.73, 10.3, 35.53], [1.73, 6.96, 34.79], [1.73, 10.3, 33.44], [0.07, 6.96, 33.44], [0.07, 4.94, 33.44], [0.07, 8.99, 33.44], [1.73, 6.96, 32.09], [1.73, 10.3, 31.34], [1.74, 6.97, 30.01], [0.02, 10.28, 29.89], [0.07, 8.26, 30.04], [0.08, 5.66, 29.99], [1.65, 10.31, 28.54], [1.73, 7.1, 27.94], [1.52, 10.45, 26.3], [0.08, 7.08, 26.6], [0.09, 4.97, 26.8], [-0.13, 9.13, 26.52], [1.75, 6.48, 25.39], [1.73, 3.63, 45.14], [1.73, 0.3, 43.78], [0.07, 3.63, 43.78], [0.07, 1.6, 43.78], [0.07, 12.32, 43.78], [1.73, 3.63, 42.43], [1.73, 0.3, 41.69], [1.73, 3.63, 40.33], [0.07, 0.3, 40.33], [0.07, 11.6, 40.33], [0.07, 2.32, 40.33], [1.73, 0.3, 38.98], [1.73, 3.63, 38.24], [1.73, 0.3, 36.89], [0.07, 3.63, 36.89], [0.07, 1.6, 36.89], [0.07, 12.32, 36.89], [1.73, 3.63, 35.53], [1.73, 0.3, 34.79], [1.73, 3.63, 33.44], [0.07, 0.3, 33.44], [0.07, 11.6, 33.44], [0.07, 2.32, 33.44], [1.73, 0.3, 32.09], [1.73, 3.63, 31.34], [1.74, 0.28, 30.07], [0.08, 3.63, 30.0], [0.08, 1.58, 30.04], [0.07, 12.33, 29.97], [1.75, 3.55, 28.67], [1.72, 0.43, 27.99], [1.76, 3.73, 26.6], [0.07, 0.37, 26.8], [-0.11, 11.73, 26.79], [0.11, 2.34, 26.57], [2.16, 0.28, 25.04]], "largest_force_eV_per_A": 0.063}, "notes_on_the_results": {"warnings": ["Alone, the slab of InGaO₃ has states deep in its gap, as a face that isn't fully reconstructed does. Its bare levels, the dipole and the work may therefore be far from a real surface's, and so may the line-up where the crystals hardly bond.", "The slab of MnF₂ carries a field, by which its levels are put 0.16 eV higher at the interface than in its middle. The values are less sure for that.", "The joined cell has rearranged, moving an atom of O in InGaO₃ by 1.9 Å, and another search could end elsewhere.", "The crystals have begun to react or mix, and the values include that. These atoms have lost at least half of their shortest bonds to their own crystal, and are bonded to the other: 1 O of InGaO₃ (from In to Mn)."]}, "run_times": ["structure search with the learned potential PET-MAD and D3 (142 atoms): 298 s on 16 vCPUs (Intel Xeon).", "r²SCAN+rVV10 potentials and edges of a bulk crystal in our DFT code, 2 runs (6 to 10 atoms): 6 s each on 16 vCPUs (AMD EPYC).", "HSE06 band edges of a bulk crystal in our DFT code, 2 runs (6 to 10 atoms): 8 to 20 s each on 16 vCPUs (AMD EPYC, Intel Xeon).", "r²SCAN+rVV10 relaxation of a slab in our DFT code, 3 runs (70 to 142 atoms): 99 to 2,854 s each on 16 vCPUs (AMD EPYC).", "r²SCAN+rVV10 single point of a slab in our DFT code (142 atoms): 185 s on 60 vCPUs (AMD EPYC).", "r²SCAN+rVV10 single point of a slab in our DFT code, 2 runs (70 to 72 atoms): 40 to 89 s each on 16 vCPUs (AMD EPYC)."]}